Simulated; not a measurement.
{"formula": "Mg3Au2Zn2P4", "space_group": "P-3m1", "property": "Bader charges", "method": {"name": "r²SCAN, with Bader's analysis of the density", "program": "our DFT code", "known_error": "In our tests on over 100 crystals, our DFT code's and VASP's mean charges of an element differed by 0.01 e in the median, and by about 0.3 e at most, in perchlorates, where our DFT code's match a calculation with all the electrons."}, "notes": ["Sites are numbered by element in the order of the structure's list, and are given only where an element's atoms differ by 0.05 e or more.", "A Bader charge is not an oxidation state: in a salt it's usually smaller, and in an alloy it also counts how the atoms share the space.", "Our own script averages the atoms' charges, and gives any maximum of the density on a bond between two like atoms of a non-metal or metalloid to those atoms.", "Electrons between the atoms, as in an electride, count as an atom's unless the density has a maximum there.", "The values leave out spin–orbit coupling."], "values": {"mean_charges_e": {"Mg": 1.68, "Au": -0.89, "Zn": 0.65, "P": -1.14}, "charges_of_unlike_sites_e": {"P1": -1.49, "P2": -0.8}, "mean_basin_volumes_Å3": {"Mg": 6.4, "Au": 25.1, "Zn": 14.1, "P": 25.4}}, "structure": {"cell": {"a": 4.095, "c": 13.714}, "sites": [["Mg", "1a", 0, 0, 0], ["Mg", "2c", 0, 0, 0.2689], ["Au", "2d", "1/3", "2/3", 0.1274], ["Zn", "2d", "1/3", "2/3", 0.564], ["P", "2d", "1/3", "2/3", 0.3828], ["P", "2d", "1/3", "2/3", 0.8587]], "relaxed_in": "r²SCAN", "starting_structure": "a guess, made by putting other elements into a structure that a learned potential had relaxed, and scaling its cell"}, "ground_state": {"method": "r²SCAN", "program": "our DFT code", "energy_above_hull_meV_per_atom": 151, "magnetic_order": "none"}, "run_times": {"this_property": ["Our DFT code, r²SCAN single point with Bader charges (11 atoms, 576 k-points): 31 s on 4 vCPUs (AMD EPYC)."]}}